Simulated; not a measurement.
{"material": "I4/mcm SrS₂(112) on P6₃/mmc MoS₂(0001)", "family": "junctions of semiconductors and insulators", "design": {"substrate": "MoS2", "film": "SrS2", "fit": 1}, "method": "One abrupt interface between two stoichiometric slabs in vacuum, at 0 K, with the film strained to the substrate. Indices are on the axes of each space group's standard setting. Each crystal was relaxed beforehand in r²SCAN+rVV10 in VASP. The learned potential PET-MAD ranked its faces and endings, and with D3 chose the arrangement, and but for magnetic metals and some other magnets set the film's thinning and inner displacements and each slab's far face, which DFT holds as they are. r²SCAN+rVV10 in our DFT code (PAW, 480 eV, dipole correction) relaxed up to 6 Å on each side of the interface, and the same atoms of each slab alone, for up to three pairs of endings. The values are those of the pair with the highest work of separation less the cost of its two cuts, which is the potential's less what the bare slabs gain in DFT. Band edges are those of the unstrained bulk crystals in HSE06, plus any spin–orbit shift from r²SCAN in VASP, lined up by the atoms' potentials in each slab's middle, and followed to the interface along any field there.", "check_against_measurements": {"summary": "The valence offsets were compared with published measurements on 103 pairs, whatever face was measured, and the conduction offsets on 40, many of them derived from measured gaps. They were 0.91 and 0.93 eV off (root mean square). Half of the valence offsets were within 0.38 eV, but 19 missed by over 1 eV, and the worst by 3.9 eV. Sorted afterwards, those with a face that is said to be made neutral by a partly filled plane, or with a warning of a field, did no better than predicting no change, and those with a gap of over 6 eV were about 1.2 eV off. The work and the dipole are unchecked. About a fifth of the library was added after this comparison: most of its magnets, ordered alloys and semimetals, every crystal of over 24 atoms, and those with Pr, Nd or a noble gas.", "properties": {"valence offset": {"bar": "missed, with a mean error in a change of 0.92 eV, against a bar of 0.35 and 1.76 for predicting no change", "least_change_taken_as_resolved": "0.95 eV"}, "conduction offset": {"bar": "missed, with a mean error in a change of 0.70 eV, against a bar of 0.35 and 1.42 for predicting no change", "least_change_taken_as_resolved": "0.95 eV"}}}, "known_limit": "Our DFT code often warns that a k-mesh, which is shifted off Γ, lacks the crystal's symmetry. For 107 bulk crystals with that warning, the HSE06 gaps were within 0.1 eV of VASP's. Its effect on the slabs is untested.", "warnings": ["Nothing tests how far the two crystals would react in time, or whether this interface could be grown. Other faces, endings or oxygen contents can give very different values."], "substrate": {"formula": "MoS2", "space_group": "P6_3/mmc", "lattice_lengths_A": [3.175, 3.175, 12.402], "face": "(0001)", "cells_in_the_ending": 1, "outer_planes_before_relaxing": "S, Mo at 1.6 Å", "on_the_relaxed_bare_face": "each element's outermost atom lies at a depth of 0.0 Å for S and 1.6 Å for Mo", "hse06_gap_eV": 1.45, "r2scan_rvv10_gap_without_spin_orbit_coupling_eV": 1.01, "spin_orbit_coupling_included": true, "bare_ionisation_energy_eV": 5.73, "bare_electron_affinity_eV": 4.29}, "film": {"formula": "SrS2", "space_group": "I4/mcm", "lattice_lengths_A": [6.103, 6.103, 7.635], "face": "(112)", "cells_in_the_ending": 1, "outer_planes_before_relaxing": "S, Sr₂S₂ at 0.7 Å, S at 1.4 Å, S at 2.9 Å", "on_the_relaxed_bare_face": "each element's outermost atom lies at a depth of 0.0 Å for S and 0.8 Å for Sr", "note": "The lattice lengths are the unstrained crystal's, and the bare levels the strained film's.", "hse06_gap_eV": 2.38, "r2scan_rvv10_gap_without_spin_orbit_coupling_eV": 1.68, "spin_orbit_coupling_included": true, "bare_ionisation_energy_eV": 4.3, "bare_electron_affinity_eV": 1.92}, "fit": "2 cells of SrS₂(112) on 11 of MoS₂(0001), with [1-10] along [5-4-10], in 96.0 Å² and 216 atoms; the film is strained by +1.1% and −4.5% in the plane and +1.0% along its normal", "values": {"valence_offset_eV": 0.86, "conduction_offset_eV": 1.79, "work_of_separation_J_per_m2": 0.43, "shortest_distance_across_A": 2.95, "interface_dipole_eV": -0.58, "alignment": "staggered (type II), with the lower conduction edge in MoS₂ and the higher valence edge in SrS₂"}, "standard_errors": {}, "definitions": {"valence_offset_eV": "The film's valence edge less the substrate's.", "conduction_offset_eV": "The film's conduction edge less the substrate's.", "work_of_separation_J_per_m2": "The energy to part the interface into two relaxed slabs, with the film still strained.", "shortest_distance_across_A": "The shortest distance between an atom of the substrate and one of the film.", "interface_dipole_eV": "How far joining raises the film's levels against the substrate's, from where a common vacuum level puts them."}, "search": ["the learned potential PET-MAD, with D3's dispersion, relaxed 32 placings, and has a work of separation of 0.53 J/m² for this one", "MoS₂ ends, before relaxing and in one cell of its face, in S, Mo at 1.6 Å", "SrS₂ ends, before relaxing and in one cell of its face, in S, Sr₂S₂ at 0.7 Å, S at 1.4 Å, S at 2.9 Å"], "other_endings": [], "bonding": "shortest distance across 2.95 Å (S–S, the film's atom first); contacts within 1.17 times their covalent radii and 0.7 Å of both atoms' shortest: Sr–S 4.2 per nm² at 3.26–3.47 Å", "structure": {"cell_A": [[-1.587, 8.248, 0.0], [-11.112, -2.749, 0.0], [0.0, 0.0, 56.0]], "symbols": "S Mo S S Mo S S Mo S S Mo S S Mo S S Mo S S Mo S S Mo S S Mo S S Mo S S Mo S S Mo S S Mo S S Mo S S Mo S S Mo S S Mo S S Mo S S Mo S S Mo S S Mo S S Mo S S Mo S S Mo S S Mo S S Mo S S Mo S S Mo S S Mo S S Mo S S Mo S S Mo S S Mo S S Mo S S Mo S S Mo S S Mo S S Mo S S Mo S S Mo S S Mo S S Mo S S Mo S S Mo S S Sr Sr S S S S Sr Sr S S S S Sr Sr S S S S Sr Sr S S S S Sr Sr S S S S Sr Sr S S S S Sr Sr S S S S Sr Sr S S S S Sr Sr S S S S Sr Sr S S S S Sr Sr S S S S Sr Sr S S S S Sr Sr S S S S Sr Sr S S S", "substrate_atoms": 132, "positions_from_the_learned_potential_A": [[-7.94, 0.92, 6.56], [-9.53, 1.83, 8.12], [-7.94, 0.92, 9.67], [-9.52, 1.83, 12.72], [-7.94, 0.92, 14.28], [-9.52, 1.83, 15.83], [-7.94, 0.92, 18.92], [-9.52, 1.83, 20.48], [-7.94, 0.92, 22.03], [-9.52, 1.84, 25.04], [-7.95, 0.91, 26.61], [-9.54, 1.81, 28.15], [-9.53, 3.67, 6.56], [-11.11, 4.58, 8.12], [-9.53, 3.67, 9.67], [-11.11, 4.58, 12.72], [-9.52, 3.67, 14.28], [-11.11, 4.58, 15.83], [-9.52, 3.67, 18.92], [-11.11, 4.58, 20.48], [-9.52, 3.67, 22.03], [-11.1, 4.58, 25.06], [-9.52, 3.65, 26.62], [-11.11, 4.57, 28.17], [-4.76, 0.92, 6.56], [-6.35, 1.83, 8.12], [-4.76, 0.92, 9.67], [-6.35, 1.83, 12.72], [-4.76, 0.92, 14.28], [-6.35, 1.83, 15.83], [-4.76, 0.92, 18.92], [-6.35, 1.83, 20.48], [-4.76, 0.92, 22.03], [-6.34, 1.83, 25.06], [-4.75, 0.92, 26.61], [-6.35, 1.84, 28.16], [-6.35, 3.67, 6.56], [-7.94, 4.58, 8.12], [-6.35, 3.67, 9.67], [-7.94, 4.58, 12.72], [-6.35, 3.67, 14.28], [-7.94, 4.58, 15.83], [-6.35, 3.67, 18.92], [-7.94, 4.58, 20.48], [-6.35, 3.67, 22.03], [-7.93, 4.58, 25.06], [-6.34, 3.68, 26.61], [-7.92, 4.6, 28.15], [-7.94, 6.42, 6.56], [-7.94, -0.92, 8.12], [-7.94, 6.42, 9.67], [-7.94, -0.92, 12.72], [-7.94, 6.42, 14.28], [-7.94, -0.92, 15.83], [-7.94, 6.42, 18.92], [-7.94, -0.92, 20.48], [-7.94, 6.42, 22.03], [-7.94, -0.92, 25.05], [-7.93, 6.43, 26.6], [-7.92, -0.92, 28.16], [-1.59, 0.92, 6.56], [-3.18, 1.83, 8.12], [-1.59, 0.92, 9.67], [-3.17, 1.83, 12.72], [-1.59, 0.92, 14.28], [-3.17, 1.83, 15.83], [-1.59, 0.92, 18.92], [-3.17, 1.83, 20.48], [-1.59, 0.92, 22.03], [-3.17, 1.83, 25.05], [-1.59, 0.92, 26.61], [-3.17, 1.85, 28.15], [-3.18, 3.67, 6.56], [-4.76, 4.58, 8.12], [-3.18, 3.67, 9.67], [-4.76, 4.58, 12.72], [-3.17, 3.67, 14.28], [-4.76, 4.58, 15.83], [-3.17, 3.67, 18.92], [-4.76, 4.58, 20.48], [-3.17, 3.67, 22.03], [-4.76, 4.59, 25.05], [-3.18, 3.67, 26.61], [-4.77, 4.58, 28.17], [-4.76, 6.42, 6.56], [-4.76, -0.92, 8.12], [-4.76, 6.42, 9.67], [-4.76, -0.92, 12.72], [-4.76, 6.42, 14.28], [-4.76, -0.92, 15.83], [-4.76, 6.42, 18.92], [-4.76, -0.92, 20.48], [-4.76, 6.42, 22.03], [-4.75, -0.91, 25.06], [-4.76, 6.41, 26.62], [-4.77, -0.91, 28.18], [-9.53, -1.83, 6.56], [-11.11, -0.92, 8.12], [-9.53, -1.83, 9.67], [-11.11, -0.92, 12.72], [-9.52, -1.83, 14.28], [-11.11, -0.92, 15.83], [-9.52, -1.83, 18.92], [-11.11, -0.92, 20.48], [-9.52, -1.83, 22.03], [-11.1, -0.93, 25.05], [-9.51, -1.84, 26.62], [-11.11, -0.92, 28.16], [-11.11, 0.92, 6.56], [-1.59, 4.58, 8.12], [-11.11, 0.92, 9.67], [-1.59, 4.58, 12.72], [-11.11, 0.92, 14.28], [-1.59, 4.58, 15.83], [-11.11, 0.92, 18.92], [-1.59, 4.58, 20.48], [-11.11, 0.92, 22.03], [-1.59, 4.58, 25.04], [-11.1, 0.91, 26.59], [-1.56, 4.58, 28.14], [-1.59, 6.42, 6.56], [-3.18, 7.33, 8.12], [-1.59, 6.42, 9.67], [-3.17, 7.33, 12.72], [-1.59, 6.42, 14.28], [-3.17, 7.33, 15.83], [-1.59, 6.42, 18.92], [-3.17, 7.33, 20.48], [-1.59, 6.42, 22.03], [-3.18, 7.33, 25.05], [-1.58, 6.42, 26.59], [-3.16, 7.33, 28.16], [-6.51, 3.18, 49.44], [-3.26, 6.14, 48.58], [-2.39, 2.09, 48.57], [-6.27, 6.48, 48.67], [-4.97, 0.32, 48.66], [-5.0, 3.55, 48.02], [-2.5, -0.08, 46.48], [-4.95, 1.46, 45.78], [-5.73, 5.57, 45.79], [-2.39, 3.17, 45.76], [-2.76, 5.24, 45.77], [-6.54, -1.1, 45.05], [-5.78, 3.44, 43.58], [-2.64, 6.39, 42.88], [-1.83, 2.24, 42.88], [-5.62, 6.73, 42.88], [-4.41, 0.54, 42.89], [-4.25, 3.82, 42.19], [-1.87, 0.09, 40.69], [-4.29, 1.66, 40.0], [-5.06, 5.76, 39.99], [-7.26, 2.0, 39.99], [-7.64, 4.06, 40.0], [-5.89, -0.91, 39.3], [-5.11, 3.61, 37.8], [-7.52, 5.18, 37.11], [-6.71, 1.04, 37.1], [-4.94, 6.89, 37.1], [-3.73, 0.71, 37.11], [-3.57, 3.98, 36.41], [-6.76, -1.08, 34.93], [-3.63, 1.85, 34.21], [-4.41, 5.97, 34.22], [-6.62, 2.19, 34.23], [-6.98, 4.26, 34.24], [-5.26, -0.74, 33.49], [-4.49, 3.85, 32.1], [-6.93, 5.42, 31.25], [-6.05, 1.27, 31.34], [-4.34, 7.11, 31.44], [-3.02, 0.94, 31.4], [-2.9, 4.22, 30.8], [-0.96, 4.56, 49.44], [-8.81, 4.76, 48.58], [-7.95, 0.71, 48.57], [-11.83, 5.1, 48.67], [-10.53, -1.06, 48.66], [-10.55, 2.18, 48.02], [-8.05, -1.46, 46.48], [-10.51, 0.08, 45.78], [-11.29, 4.2, 45.79], [-7.95, 1.8, 45.76], [-8.32, 3.87, 45.77], [-0.99, 0.27, 45.05], [-11.34, 2.07, 43.58], [-8.2, 5.02, 42.88], [-7.38, 0.87, 42.88], [-11.17, 5.35, 42.88], [-9.96, -0.84, 42.89], [-9.8, 2.44, 42.19], [-7.43, -1.28, 40.69], [-9.84, 0.29, 40.0], [-10.62, 4.39, 39.99], [-1.71, 3.37, 39.99], [-2.08, 5.43, 40.0], [-0.34, 0.46, 39.3], [-10.66, 2.24, 37.8], [-1.97, 6.56, 37.11], [-1.15, 2.41, 37.1], [-10.5, 5.52, 37.1], [-9.29, -0.67, 37.11], [-9.13, 2.61, 36.41], [-1.2, 0.29, 34.93], [-9.2, 0.49, 34.21], [-9.96, 4.61, 34.19], [-1.06, 3.56, 34.22], [-1.42, 5.63, 34.22], [-10.82, -2.11, 33.48], [-10.05, 2.5, 32.08], [-1.4, 6.78, 31.25], [-11.61, -0.1, 31.32], [-9.89, 5.82, 31.38], [-8.6, -0.36, 31.4], [-8.41, 2.91, 30.87]], "relaxed_positions_A": [[-7.94, 0.92, 6.56], [-9.53, 1.83, 8.12], [-7.94, 0.92, 9.67], [-9.52, 1.83, 12.72], [-7.94, 0.92, 14.28], [-9.52, 1.83, 15.83], [-7.94, 0.92, 18.92], [-9.52, 1.83, 20.48], [-7.94, 0.92, 22.03], [-9.51, 1.84, 25.09], [-7.94, 0.92, 26.66], [-9.53, 1.82, 28.21], [-9.53, 3.67, 6.56], [-11.11, 4.58, 8.12], [-9.53, 3.67, 9.67], [-11.11, 4.58, 12.72], [-9.52, 3.67, 14.28], [-11.11, 4.58, 15.83], [-9.52, 3.67, 18.92], [-11.11, 4.58, 20.48], [-9.52, 3.67, 22.03], [-11.09, 4.59, 25.1], [-9.52, 3.66, 26.67], [-11.11, 4.57, 28.22], [-4.76, 0.92, 6.56], [-6.35, 1.83, 8.12], [-4.76, 0.92, 9.67], [-6.35, 1.83, 12.72], [-4.76, 0.92, 14.28], [-6.35, 1.83, 15.83], [-4.76, 0.92, 18.92], [-6.35, 1.83, 20.48], [-4.76, 0.92, 22.03], [-6.34, 1.84, 25.11], [-4.75, 0.93, 26.65], [-6.34, 1.84, 28.21], [-6.35, 3.67, 6.56], [-7.94, 4.58, 8.12], [-6.35, 3.67, 9.67], [-7.94, 4.58, 12.72], [-6.35, 3.67, 14.28], [-7.94, 4.58, 15.83], [-6.35, 3.67, 18.92], [-7.94, 4.58, 20.48], [-6.35, 3.67, 22.03], [-7.93, 4.59, 25.1], [-6.34, 3.68, 26.65], [-7.92, 4.61, 28.2], [-7.94, 6.42, 6.56], [-7.94, -0.92, 8.12], [-7.94, 6.42, 9.67], [-7.94, -0.92, 12.72], [-7.94, 6.42, 14.28], [-7.94, -0.92, 15.83], [-7.94, 6.42, 18.92], [-7.94, -0.92, 20.48], [-7.94, 6.42, 22.03], [-7.94, -0.91, 25.09], [-7.93, 6.43, 26.64], [-7.92, -0.92, 28.2], [-1.59, 0.92, 6.56], [-3.18, 1.83, 8.12], [-1.59, 0.92, 9.67], [-3.17, 1.83, 12.72], [-1.59, 0.92, 14.28], [-3.17, 1.83, 15.83], [-1.59, 0.92, 18.92], [-3.17, 1.83, 20.48], [-1.59, 0.92, 22.03], [-3.17, 1.84, 25.09], [-1.59, 0.93, 26.65], [-3.17, 1.86, 28.2], [-3.18, 3.67, 6.56], [-4.76, 4.58, 8.12], [-3.18, 3.67, 9.67], [-4.76, 4.58, 12.72], [-3.17, 3.67, 14.28], [-4.76, 4.58, 15.83], [-3.17, 3.67, 18.92], [-4.76, 4.58, 20.48], [-3.17, 3.67, 22.03], [-4.76, 4.6, 25.1], [-3.17, 3.68, 26.64], [-4.75, 4.59, 28.22], [-4.76, 6.42, 6.56], [-4.76, -0.92, 8.12], [-4.76, 6.42, 9.67], [-4.76, -0.92, 12.72], [-4.76, 6.42, 14.28], [-4.76, -0.92, 15.83], [-4.76, 6.42, 18.92], [-4.76, -0.92, 20.48], [-4.76, 6.42, 22.03], [-4.74, -0.9, 25.1], [-4.75, 6.42, 26.67], [-4.76, -0.91, 28.23], [-9.53, -1.83, 6.56], [-11.11, -0.92, 8.12], [-9.53, -1.83, 9.67], [-11.11, -0.92, 12.72], [-9.52, -1.83, 14.28], [-11.11, -0.92, 15.83], [-9.52, -1.83, 18.92], [-11.11, -0.92, 20.48], [-9.52, -1.83, 22.03], [-11.1, -0.93, 25.1], [-9.51, -1.84, 26.66], [-11.11, -0.91, 28.21], [-11.11, 0.92, 6.56], [-1.59, 4.58, 8.12], [-11.11, 0.92, 9.67], [-1.59, 4.58, 12.72], [-11.11, 0.92, 14.28], [-1.59, 4.58, 15.83], [-11.11, 0.92, 18.92], [-1.59, 4.58, 20.48], [-11.11, 0.92, 22.03], [-1.58, 4.59, 25.08], [-11.1, 0.92, 26.62], [-1.57, 4.58, 28.18], [-1.59, 6.42, 6.56], [-3.18, 7.33, 8.12], [-1.59, 6.42, 9.67], [-3.17, 7.33, 12.72], [-1.59, 6.42, 14.28], [-3.17, 7.33, 15.83], [-1.59, 6.42, 18.92], [-3.17, 7.33, 20.48], [-1.59, 6.42, 22.03], [-3.18, 7.34, 25.1], [-1.58, 6.42, 26.64], [-3.15, 7.35, 28.21], [-6.52, 3.18, 49.45], [-3.27, 6.14, 48.59], [-2.4, 2.09, 48.59], [-6.28, 6.48, 48.68], [-4.98, 0.32, 48.67], [-5.01, 3.55, 48.03], [-2.51, -0.09, 46.49], [-4.96, 1.45, 45.79], [-5.74, 5.57, 45.8], [-2.4, 3.17, 45.77], [-2.77, 5.24, 45.78], [-6.55, -1.1, 45.06], [-5.79, 3.44, 43.59], [-2.65, 6.39, 42.9], [-1.84, 2.24, 42.89], [-5.63, 6.72, 42.89], [-4.42, 0.54, 42.9], [-4.26, 3.81, 42.2], [-1.88, 0.09, 40.7], [-4.3, 1.66, 40.01], [-5.07, 5.76, 40.01], [-7.27, 2.0, 40.0], [-7.65, 4.06, 40.02], [-5.9, -0.91, 39.31], [-5.12, 3.61, 37.82], [-7.53, 5.18, 37.12], [-6.72, 1.03, 37.12], [-4.95, 6.89, 37.11], [-3.74, 0.7, 37.13], [-3.58, 3.98, 36.42], [-6.79, -1.07, 34.95], [-3.63, 1.85, 34.22], [-4.42, 5.96, 34.26], [-6.62, 2.18, 34.25], [-6.98, 4.26, 34.24], [-5.27, -0.76, 33.53], [-4.48, 3.85, 32.07], [-6.98, 5.41, 31.36], [-6.02, 1.26, 31.41], [-4.41, 7.07, 31.46], [-2.97, 0.91, 31.35], [-2.86, 4.18, 30.8], [-0.97, 4.55, 49.45], [-8.82, 4.76, 48.59], [-7.96, 0.71, 48.59], [-11.84, 5.1, 48.68], [-10.54, -1.06, 48.67], [-10.56, 2.17, 48.03], [-8.06, -1.46, 46.49], [-10.52, 0.08, 45.79], [-11.3, 4.19, 45.8], [-7.96, 1.8, 45.77], [-8.33, 3.86, 45.78], [-1.0, 0.27, 45.06], [-11.35, 2.07, 43.59], [-8.21, 5.01, 42.9], [-7.4, 0.87, 42.89], [-11.18, 5.35, 42.89], [-9.97, -0.84, 42.9], [-9.81, 2.44, 42.2], [-7.44, -1.29, 40.7], [-9.85, 0.29, 40.01], [-10.63, 4.39, 40.01], [-1.72, 3.37, 40.0], [-2.1, 5.43, 40.02], [-0.35, 0.46, 39.31], [-10.67, 2.23, 37.82], [-1.98, 6.56, 37.12], [-1.16, 2.41, 37.12], [-10.51, 5.52, 37.11], [-9.3, -0.67, 37.13], [-9.14, 2.61, 36.42], [-1.21, 0.29, 34.94], [-9.2, 0.49, 34.23], [-9.97, 4.6, 34.22], [-1.07, 3.55, 34.23], [-1.42, 5.63, 34.22], [-10.82, -2.13, 33.49], [-10.05, 2.51, 32.04], [-1.47, 6.77, 31.32], [-11.58, -0.11, 31.38], [-9.94, 5.81, 31.36], [-8.57, -0.35, 31.39], [-8.36, 2.88, 30.87]], "largest_force_eV_per_A": 0.029}, "run_times": ["structure search with the learned potential PET-MAD and D3 (216 atoms): 274 s on 16 vCPUs (AMD EPYC).", "r²SCAN+rVV10 potentials and edges of a bulk crystal in our DFT code, 2 runs (6 atoms): 5 s each on 16 vCPUs (AMD EPYC, Intel Xeon).", "HSE06 band edges of a bulk crystal in our DFT code, 2 runs (6 atoms): 6 to 10 s each on 16 vCPUs (AMD EPYC).", "r²SCAN+rVV10 relaxation of a slab in our DFT code, 3 runs (84 to 216 atoms): 52 to 1,128 s each on 16 vCPUs (AMD EPYC, Intel Xeon).", "r²SCAN+rVV10 single point of a slab in our DFT code, 3 runs (84 to 216 atoms): 89 to 375 s each on 16 vCPUs (AMD EPYC, Intel Xeon)."]}